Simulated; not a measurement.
{"material": "P4₂/mnm PbO₂(110) on P4₂/nmc HgI₂(001)", "family": "junctions of semiconductors and insulators", "design": {"substrate": "HgI2", "film": "PbO2", "fit": 1}, "method": "Our DFT code. r²SCAN+rVV10 with PAW at 480 eV and a dipole correction, on two stoichiometric slabs that meet at one interface, in vacuum. A metal's slab is about 12 Å thick, and another's about 18 to 22 Å, or less in the densest crystals. The learned potential PET-MAD, with D3, thins the strained film, relaxes each slab's far face, and searches the placings of a few stored endings. It moves a magnetic metal, and some other magnets, only as a whole, and those thin as a usual metal does. For up to three pairs of endings, DFT then relaxes up to 6 Å on each side of the interface, with the rest of the film rigid, and the same atoms of each slab alone. The values are those of the pair with the highest work of separation less the cost of its two cuts, which is the potential's less what the bare slabs gain in DFT. Band edges are the unstrained bulk crystals' in HSE06, plus spin–orbit shifts from r²SCAN in VASP where an element is as heavy as Cu (in a magnet, only with Se, Br, Te or I). They are lined up by the atoms' potentials in each slab's middle, and followed to the interface along any field there. Where a metal's carriers enter r²SCAN's own bands, they are read just behind the relaxed atoms. The crystals were relaxed once beforehand in VASP's r²SCAN+rVV10, and PET-MAD ranked their faces.", "check_against_measurements": {"summary": "The valence offsets were compared with published measurements on 103 pairs, whatever face was measured, and the conduction offsets on 40, many of them derived from measured gaps. They were 0.91 and 0.93 eV off (root mean square). Half of the valence offsets were within 0.38 eV, but 19 missed by over 1 eV, and the worst by 3.9 eV. Sorted afterwards, those with a face that is said to be made neutral by a partly filled plane, or with a warning of a field, did no better than predicting no change, and those with a gap of over 6 eV were about 1.2 eV off. The work and the dipole are unchecked. About a fifth of the library was added after this comparison: most of its magnets, ordered alloys and semimetals, every crystal of over 24 atoms, and those with Pr, Nd or a noble gas.", "properties": {"valence offset": {"bar": "missed, with a mean error in a change of 0.92 eV, against a bar of 0.35 and 1.76 for predicting no change", "least_change_taken_as_resolved": "0.95 eV"}, "conduction offset": {"bar": "missed, with a mean error in a change of 0.70 eV, against a bar of 0.35 and 1.42 for predicting no change", "least_change_taken_as_resolved": "0.95 eV"}}}, "no_result": "PbO₂ has no gap in HSE06 with spin–orbit coupling.", "run_times": ["r²SCAN+rVV10 potentials and edges of a bulk crystal in our DFT code, 2 runs (6 atoms): 5 to 19 s each on 16 vCPUs (AMD EPYC, Intel Xeon).", "HSE06 band edges of a bulk crystal in our DFT code, 2 runs (6 atoms): 9 to 13 s each on 16 vCPUs (AMD EPYC).", "structure search with the learned potential PET-MAD and D3 (228 atoms): 844 s on 16 vCPUs (AMD EPYC)."]}